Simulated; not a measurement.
{"formula": "La2In3Si", "space_group": "Pmm2", "property": "Bader charges", "method": {"name": "r²SCAN, with Bader's analysis of the density", "program": "our DFT code", "known_error": "In our tests on over 100 crystals, our DFT code's and VASP's mean charges of an element differed by 0.01 e in the median, and by about 0.3 e at most, in perchlorates, where our DFT code's match a calculation with all the electrons."}, "notes": ["Sites are numbered by element in the order of the structure's list, and are given only where an element's atoms differ by 0.05 e or more.", "A Bader charge is not an oxidation state: in a salt it's usually smaller, and in an alloy it also counts how the atoms share the space.", "Our own script averages the atoms' charges, and gives any maximum of the density on a bond between two like atoms of a non-metal or metalloid to those atoms.", "Electrons between the atoms, as in an electride, count as an atom's unless the density has a maximum there."], "values": {"mean_charges_e": {"La": 1.4, "In": -0.6, "Si": -1.01}, "charges_of_unlike_sites_e": {"In1": -0.55, "In2": -0.67, "In3": -0.58}, "mean_basin_volumes_Å3": {"La": 25.5, "In": 29.0, "Si": 27.1}}, "structure": {"cell": {"a": 4.626, "b": 4.457, "c": 8.008}, "sites": [["La", "1a", 0, 0, 0], ["La", "1c", 0.5, 0, 0.4714], ["In", "1b", 0, 0.5, 0.3135], ["In", "1b", 0, 0.5, 0.6561], ["In", "1d", 0.5, 0.5, 0.8329], ["Si", "1d", 0.5, 0.5, 0.1561]], "relaxed_in": "r²SCAN", "starting_structure": "a guess, made by putting other elements into a known structure and scaling its cell"}, "ground_state": {"method": "r²SCAN", "program": "our DFT code", "energy_above_hull_meV_per_atom": 63, "magnetic_order": "none"}, "run_times": {"this_property": ["Our DFT code, r²SCAN single point with Bader charges (6 atoms, 540 k-points): 31 s on 4 vCPUs (AMD EPYC)."]}}